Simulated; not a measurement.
{"series": "Paramagnetic Hg on a site of a group-IV crystal, at the charge -1, with S = 1/2", "what_changes": "the host or the site, and with them perhaps the atom that holds the spin", "about": "These values are gathered from the members' own records, and the series may have further members that aren't given here. A pair of members is compared in the methods that have both. The methods disagree on it if two put it in opposite orders, each by more than any stated margin, and it's otherwise too close to tell if one is within that margin. Signs are counted likewise. A percentage is null where the mean size is within the margin. Agreement between methods doesn't show that they're right.", "quantities": [{"quantity": "the isotropic hyperfine coupling of ¹⁹⁹Hg, in MHz", "methods_and_checks": ["These are calculated by DFT in VASP, in HSE06, a dielectric-dependent PBE0, r²SCAN and PBEsol, all at HSE06's static structure, with no spin–orbit coupling. Even in the hybrids, a small isotropic part can be off by tens of per cent or more for that reason, as each record's tests on radicals show. Each cell has one k-point. For the same spin density a coupling goes as 1/S. Against measured couplings, HSE06's median error in size was 7% for nuclei other than transition-metal guests' own, which passed our check, and 39% for those, which missed it: d³ and d⁵ ions were too small, and the d⁷ and d⁸ ions of Co, Ni and Cu too large."], "members": [{"member": "Hg_C(-1) in diamond", "note": "The a of Hg is rough here, as it leaves out the core's polarisation. VASP's term for that is 15% of it in HSE06, 18% of it in DD-PBE0, 14% of it in r²SCAN and 145% of it in PBEsol.", "HSE06": -749.0}, {"member": "Hg_Ge(-1) in germanium", "note": "its one k-point may be rough; its spin is spread widely. The a of Hg is rough here, as it leaves out the core's polarisation. VASP's term for that is 19% of it in PBEsol.", "HSE06": -336.0, "DD-PBE0": -166.0, "r²SCAN": -321.0}, {"member": "Hg_Si(-1) in 4H-SiC", "note": "on the hexagonal site of Si; averaged over more symmetry than its spin has in this cell", "HSE06": -884.0, "DD-PBE0": -705.0, "r²SCAN": -796.0, "PBEsol": -308.0}, {"member": "Hg_Si(-1) in SiGe, ordered as zinc blende (the real alloy is random)", "note": "its one k-point may be rough. In PBEsol this coupling differs between the one k-point and a mesh by 39% of the larger. The a of Hg is rough here, as it leaves out the core's polarisation. VASP's term for that is 28% of it in PBEsol.", "HSE06": -370.0, "DD-PBE0": -199.0, "r²SCAN": -366.0}]}, {"quantity": "the net spin in the space that is nearer to the guest than to any other atom, in electrons", "methods_and_checks": ["These are calculated by DFT in VASP, in HSE06, a dielectric-dependent PBE0, r²SCAN and PBEsol, all at HSE06's static structure, with no spin–orbit coupling. Even in the hybrids, a small isotropic part can be off by tens of per cent or more for that reason, as each record's tests on radicals show. Each cell has one k-point. For the same spin density a coupling goes as 1/S. Against measured couplings, HSE06's median error in size was 7% for nuclei other than transition-metal guests' own, which passed our check, and 39% for those, which missed it: d³ and d⁵ ions were too small, and the d⁷ and d⁸ ions of Co, Ni and Cu too large."], "members": [{"member": "Hg_C(-1) in diamond", "HSE06": 0.156, "DD-PBE0": 0.157, "r²SCAN": 0.15, "PBEsol": 0.157}, {"member": "Hg_Ge(-1) in germanium", "note": "its one k-point may be rough; its spin is spread widely", "HSE06": 0.103, "DD-PBE0": 0.083, "r²SCAN": 0.091, "PBEsol": 0.071}, {"member": "Hg_Si(-1) in 4H-SiC", "note": "on the hexagonal site of Si; averaged over more symmetry than its spin has in this cell", "HSE06": 0.108, "DD-PBE0": 0.11, "r²SCAN": 0.106, "PBEsol": 0.11}, {"member": "Hg_Si(-1) in SiGe, ordered as zinc blende (the real alloy is random)", "note": "its one k-point may be rough", "HSE06": 0.122, "DD-PBE0": 0.107, "r²SCAN": 0.109, "PBEsol": 0.092}], "agreement": {"margin": 0.02, "all methods": {"on_each_member's_sign": {"agree": 4, "disagree": 0}, "on_each_pair's_order": {"agree": 3, "disagree": 0, "too_close_to_tell": 3}}, "DD-PBE0 against HSE06": {"on_each_member's_sign": {"agree": 4, "disagree": 0}, "on_each_pair's_order": {"agree": 3, "disagree": 0, "too_close_to_tell": 3}, "mean_difference": -0.008, "mean_absolute_difference_as_percent_of_the_mean_size": 7.8, "mean_absolute_difference_in_changes_between_members_as_percent_of_their_mean_size": 47.4}, "r²SCAN against HSE06": {"on_each_member's_sign": {"agree": 4, "disagree": 0}, "on_each_pair's_order": {"agree": 3, "disagree": 0, "too_close_to_tell": 3}, "mean_difference": -0.00825, "mean_absolute_difference_as_percent_of_the_mean_size": 6.7, "mean_absolute_difference_in_changes_between_members_as_percent_of_their_mean_size": 22.5}, "PBEsol against HSE06": {"on_each_member's_sign": {"agree": 4, "disagree": 0}, "on_each_pair's_order": {"agree": 3, "disagree": 0, "too_close_to_tell": 3}, "mean_difference": -0.0147, "mean_absolute_difference_as_percent_of_the_mean_size": 13.3, "mean_absolute_difference_in_changes_between_members_as_percent_of_their_mean_size": 76.9}}}]}